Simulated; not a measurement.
{"reaction": "Hf(NH2)3Cl + NH3 → Hf(NH2)4 + HCl", "what": "Protolysis in the gas: the NH2 of NH3 takes the place of Cl on Hf, and that leaves with its H.", "about": "One reaction of two uncharged molecules in the gas. The first is a precursor for atomic layer or chemical vapour deposition, a fragment of one or the product of its earlier exchanges, and the other a co-reactant, etchant, by-product or radical that it may meet. Such reactions run where doses overlap, and are only analogues of those on a surface. The reaction was listed by rule, so the same pair may react faster in another way, and its molecules may never have been made. Each is taken as a monomer, though some, such as BH3 and many of Al's, dimerise. Formulas show which atoms are joined, and no multiple bonds.", "method": {"program": "PySCF 2.15.1, in Gaussian basis sets with density fitting. Elements beyond Kr have scalar-relativistic core potentials, and lighter ones no relativity.", "search": "The learned potential OrbMol-v2 searched each molecule's shapes, conformers and spins. It sought the path from random guesses with the bonds half made, and by drawing the free molecules together, and followed each saddle down on both sides. Isomers of one complex are taken to interconvert freely.", "structures": "The lowest few forms of each molecule and the lowest path's saddles were relaxed in ωB97X-D3(BJ), in def2-TZVP with def2-SVP on C and H. So were that path's intermediates, and the reactants' complex and the deepest one where the potential binds them by over 34 kJ/mol, in one whole spin. That functional also gave the harmonic vibrations (by finite differences), the dipoles, the Mayer bond orders and the Hirshfeld charges, whose free atoms are spherical, spin-restricted Hartree–Fock ones.", "energies": "Single points on those structures in def2-TZVPD, with no counterpoise correction. ωB97M-V is the main method, and each molecule has the spin that is lowest in it. Open shells are unrestricted, and so is a singlet saddle, pair's complex or molecule with a partly filled d shell, where ωB97X-D3(BJ) finds that lower. Those states were tested for stability only in that functional, from which the others start. The d⁰ molecules of Cr, Ru and Os were tested too, unless a doubt says otherwise, but are taken as open shells only where all four functionals prefer that by 8 kJ/mol or more, since exact exchange favours it. Other singlet molecules are restricted and untested. r²SCAN has no exact exchange, and usually puts barriers too low. Spin–orbit coupling is left out, but for the levels of free O, OH and halogen atoms, which are from separate first-order PBE0 runs in our DFT code.", "CCSD(T)": "On restricted Hartree–Fock orbitals with a frozen core, in def2-TZVPP, plus MP2's change on going to def2-QZVPP. It isn't extrapolated to a complete basis. Transition metals' outer s and p shells, and the d shells of Ga to Br and In to I, are correlated in these valence bases with no counterpoise correction, which overbinds their saddles and complexes (by up to 26 kJ/mol, or 39%, in a few tests in MP2).", "thermal_terms": "Ideal gases at 1 bar, of rigid rotors with unscaled harmonic vibrations, each in one conformer. The entropy of modes under about 100 cm⁻¹ is damped by Grimme's formula. All the methods share these terms.", "rates": "Transition-state theory from the free reactants over each saddle, with Eckart's tunnelling. That is in series with their meeting, as hard spheres 5 Å across, and with the products' parting, by detailed balance with such a meeting (or for a single product, with its falling apart at kT/h). They're forward rates, in the limit of high pressure, with any complex in a steady state. An error of 10 kJ/mol changes one eightfold at 300 °C. The shared entropies' error can be tenfold too, and isn't in the spread."}, "known_errors": ["Against measurements on small molecules, ωB97M-V missed three of our five marks. Its reaction enthalpies are off by 7 kJ/mol on average (8%) in 27 cases with no transition metal, which passed, and by 20 (24%) in 14 with one, which missed. Its 16 rates of abstraction are off threefold on average, which passed. Its 12 other rates are off twentyfold, and their changes between like cases by 106%, which missed. The worst are its only two of transition metals: Ti(NMe2)4 with NH3 is ten million times too slow, for no known reason, and Fe(CO)4 with H2, which changes spin, 20,000 times too fast. Its 20 activation energies are off by 7 kJ/mol (42%), which missed. In that order CCSD(T), which lacks that Ti case, is off by 6%, 16%, elevenfold, eightfold and 21%. Four more cases have no calculated rate. Nearly all the rates are of silanes and germanes, and none is of Mo, W, Ru, Rh or Ir, nor of an exchange between centres, a silylation, an addition to an oxo or a transfer of O.", "In 47 random cases with a rate, most of them small, a separate search from other random starts gave one over ten times higher in 1 (2%), by 300,000 times, and over ten times lower in 2.", "DFT refines only the potential's lowest saddle for a stage, unless that fails. "], "molecules": {"Hf(NH2)3Cl": {"spin": "singlet", "reacting_bonds": ["Hf–Cl 2.38 Å, order 1.02"], "charges_e": ["Hf +0.75"], "dipole_D": 2.83, "symmetry_number": 3}, "NH3": {"spin": "singlet", "reacting_bonds": ["H–N 1.01 Å, order 1.00"], "dipole_D": 1.7, "symmetry_number": 3}, "Hf(NH2)4": {"spin": "singlet", "reacting_bonds": ["Hf–N 2.05 Å, order 1.09"], "charges_e": ["Hf +0.78"], "dipole_D": 0.0, "symmetry_number": 2}, "HCl": {"spin": "singlet", "reacting_bonds": ["H–Cl 1.28 Å, order 0.99"], "dipole_D": 1.26, "symmetry_number": 1}}, "reaction_enthalpy_at_298_K_kJ_mol": {"ωB97M-V": 108.4, "PW6B95-D3(BJ)": 113.2, "PBE0-D3(BJ)": 113.0, "r²SCAN-D4": 114.0, "CCSD(T)": 107.0, "range": "7.0 kJ/mol, 6% of their mean size", "signs": "agree"}, "of_which_zero_point_kJ_mol": -12.9, "reaction_entropy_at_298_K_J_mol_K": 4.5, "ωB97M-V_reaction_free_energy_at_1_bar_kJ_mol": {"100 °C": 106.7, "200 °C": 106.0, "300 °C": 104.9, "400 °C": 103.7}, "paths": [{"whole_spin": "singlet", "tries": 76, "path": "The lowest found. A lower one may exist.", "stages": [{"no_barrier": "On the potential the free products can fall together into the reactants' complex with no barrier. ωB97X-D3(BJ) single points at 21 places on that approach, from +1 to -215 kJ/mol over those molecules in their lowest spins, show none over 4 kJ/mol, though one between two of them wouldn't show, and that functional and basis tend to bind more than ωB97M-V does."}], "lowest_complexes_found": [{"what": "the reactants' complex", "enthalpy_over_the_free_reactants_at_298_K_kJ_mol": {"ωB97M-V": -68.0, "PW6B95-D3(BJ)": -60.5, "PBE0-D3(BJ)": -61.6, "r²SCAN-D4": -63.6, "range": "7.5 kJ/mol, 12% of their mean size", "signs": "agree"}, "entropy_at_298_K_J_mol_K": -134.6, "parting": ["Hf–Cl 2.43 Å, order 0.91", "H–N 1.02 Å, order 0.97"], "forming": ["Hf–N 2.46 Å, order 0.29", "H–Cl 3.10 Å, order 0.00"], "charge_on_the_first_reactants_atoms_e": -0.25}]}], "rates": {"no_saddle": "The methods enter only by the reaction's free energy, so their agreement says nothing of the rate's error.", "°C": [100, 200, 300, 400], "log10_rate_constant_cm3_per_molecule_and_s": {"ωB97M-V": [-24.3, -21.1, -18.9, -17.3], "PW6B95-D3(BJ)": [-25.0, -21.6, -19.3, -17.7], "PBE0-D3(BJ)": [-25.0, -21.6, -19.3, -17.7], "r²SCAN-D4": [-25.1, -21.7, -19.4, -17.8], "CCSD(T)": [-24.1, -20.9, -18.7, -17.2], "range": [1.0, 0.8, 0.7, 0.6]}, "ωB97M-V_log10_chance_per_collision": [-15.1, -11.8, -9.7, -8.2], "ωB97M-V_limited_at_300_°C_by": "the products' parting, so this is only a ceiling, and the need to line up can make the real rate far lower"}, "run_times": ["search over shapes, conformers and spins, with the learned potential OrbMol-v2, 4 runs (2 to 13 atoms): 10 to 57 s each on 4 vCPUs (AMD EPYC).", "ωB97X-D3(BJ) relaxations and vibrations, and single points in four functionals, in PySCF, 2 runs (11 to 13 atoms): 514 to 875 s each on 8 vCPUs (AMD EPYC).", "ωB97X-D3(BJ) relaxations and vibrations, and single points in four functionals, in PySCF, 2 runs (2 to 4 atoms): 8 to 16 s each on 4 vCPUs (AMD EPYC).", "search for a reaction's path, with the learned potential OrbMol-v2 (15 atoms): 276 s on 16 vCPUs (Intel Xeon).", "ωB97X-D3(BJ) single points along a path, in PySCF (15 atoms): 364 s on 8 vCPUs (AMD EPYC).", "ωB97X-D3(BJ) relaxation of a complex, its vibrations, and single points in four functionals, in PySCF (15 atoms): 750 s on 8 vCPUs (AMD EPYC).", "CCSD(T) in a triple-zeta basis, and MP2 in that and a quadruple-zeta one, in PySCF, 2 runs (11 to 13 atoms): 800 to 837 s each on 16 vCPUs (AMD EPYC, Intel Xeon).", "CCSD(T) in a triple-zeta basis, and MP2 in that and a quadruple-zeta one, in PySCF, 2 runs (2 to 4 atoms): 4 to 8 s each on 4 vCPUs (AMD EPYC)."]}